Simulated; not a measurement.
{"formula": "Mg3Zn2As4", "space_group": "C2/m", "property": "Bader charges", "method": {"name": "r²SCAN, with Bader's analysis of the density", "program": "our DFT code", "known_error": "In our tests on over 100 crystals, our DFT code's and VASP's mean charges of an element differed by 0.01 e in the median, and by about 0.3 e at most, in perchlorates, where our DFT code's match a calculation with all the electrons."}, "notes": ["Sites are numbered by element in the order of the structure's list, and are given only where an element's atoms differ by 0.05 e or more.", "A Bader charge is not an oxidation state: in a salt it's usually smaller, and in an alloy it also counts how the atoms share the space.", "Our own script averages the atoms' charges, and gives any maximum of the density on a bond between two like atoms of a non-metal or metalloid to those atoms.", "Electrons between the atoms, as in an electride, count as an atom's unless the density has a maximum there."], "structure": {"cell": {"a": 14.617, "b": 4.031, "c": 6.828, "beta": 116.83}, "sites": [["Mg", "2a", 0, 0, 0], ["Mg", "4i", 0.1569, 0, 0.7909], ["Zn", "4i", 0.3369, 0, 0.6295], ["As", "4i", 0.2128, 0, 0.2185], ["As", "4i", 0.4825, 0, 0.301]], "relaxed_in": "r²SCAN", "starting_structure": "a guess, made by putting other elements into another crystal's structure, and relaxing or resizing it with learned potentials"}, "values": {"mean_charges_e": {"Mg": 1.63, "Zn": 0.51, "As": -1.48}, "charges_of_unlike_sites_e": {"As1": -1.69, "As2": -1.27}, "mean_basin_volumes_Å3": {"Mg": 6.8, "Zn": 15.1, "As": 32.3}}, "ground_state": {"method": "r²SCAN", "program": "our DFT code", "energy_above_hull_meV_per_atom": 113, "magnetic_order": "none"}, "run_times": {"this_property": ["Our DFT code, r²SCAN single point with Bader charges (9 atoms, 480 k-points): 12 s on 16 vCPUs (Intel Xeon)."]}}